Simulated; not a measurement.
{"film": "amorphous InGaZnO₄ of low density (5.24 g/cm³)", "defect": "an oxygen vacancy", "series": "Oxygen vacancies in amorphous InGaZnO₄ of low density (5.24 g/cm³), from site to site", "method": "Plane-wave PAW DFT in our DFT code, at the one k-point (¼, ¼, ¼) and at the film's own fixed lattice. r²SCAN found the structures, with the middle of a smooth cutoff at 330 eV in the searches and then at 540 eV. HSE06, DD-PBE0 and HISS are single points at those structures, at 510 eV. DD-PBE0 has 1/ε∞ = 0.307 of exact exchange, by the film's calculated ε∞, and HISS is a double range-separated hybrid. An even number of electrons was relaxed without spin, and then tested for a lower magnetic state in r²SCAN, but in the hybrids only at saddles with a narrow gap. \"HSE06, relaxed\" is no single point, but has each structure converged again in HSE06. At each charge DFT relaxed starting structures about the site, and for a full shell that stayed there a learned potential proposed more. The lowest form at the site was taken, which needn't be the lowest in the cell. Where hops were searched, it then settled, step by step, into any lower minimum that it reaches with its electrons kept, either over less than 0.2 eV or, if that minimum is no hop away, by a way no higher than its lowest hop. Values are for the settled form unless they say otherwise. A vacancy lies at that O site of the perfect film which is left over when all O are matched to those by the least movement, so it can move while trapped electrons stay on some of the same metals. An ionised one often settles at another site, and its main level then includes that move. Annealing, which wasn't done, would let an ionised one find lower sites and the glass close up further about it, and so raise its levels. A hop moves an O or H by over 1.5 Å to another site, or changes what an H is bonded to. It keeps any trapped electrons at every minimum and saddle on its way, and in r²SCAN has a barrier back of at least 0.15 eV. Its barrier is r²SCAN's highest saddle over the start, with no zero-point energy or correction for images. Where it has several, those within 0.1 eV of that one were tested too, and some lower ones, as where its prefactor is large. Its rate adds the waiting time over any of them that lengthens the wait by a quarter or more in some method. An untested one may still be the slowest. A rate is along that one way, and counts no time in any minimum but the start. A hop's end may fall further. A single hop may be undone, so these aren't the activation energies of diffusion. Climbing-image nudged elastic bands (NEBs) ran towards the likeliest neighbouring minima. A saddle was sought at each hump, and any that converged was relaxed down both sides, until saddles, or NEBs with no hump, joined the two ends, or a few rounds had run. The lowest hops found are given, with each sort of end in turn. Rates are from harmonic transition-state theory with quantum modes and no thermal expansion, times Skodje and Truhlar's tunnelling factor for a parabolic barrier. A prefactor is one saddle's rate divided by exp(−barrier/kT), so it includes the zero-point energy, which the barrier leaves out. Every method's rate has r²SCAN's prefactor, in which any other mode within 15 cm⁻¹ of zero counts as 15. The modes are the whole cell's, at the lower cutoff. Structures and charges are r²SCAN's. In, Ga and Zn count as bonded to O within 2.65, 2.35 and 2.5 Å, and to H within 2.45, 2.2 and 2.25. A bond to O is broken or made if it passes that by 0.15 Å on both sides. Coordinates are in Å from the O, the vacant site, the H or the middle of two H.", "film's_making": "The film is modelled by 8 cubic, periodic and stoichiometric cells of 168 atoms, with no surface and no hydrogen of their own. A learned potential cooled each from a melt, at 10 K/ps from 1,900 to 700 K, in a swollen box that it then released, which left it less dense, with wider voids. r²SCAN relaxed the cells to zero pressure, though a cube keeps a shear stress of about 1 GPa, and aged them: it put a vacancy (neutral, and +2) or a proton at each O, or a hydride beside each metal atom, relaxed, undid that and relaxed again, and kept any form that was over 0.04 eV lower with no O–O or metal–metal bond. A wider search can still find lower ones. A sputtered or ALD film isn't made so, and its structure may differ.", "known_errors": "At 34 sites r²SCAN's search was repeated with twice the effort and another seed. Of their 50 lowest barriers, 37 stayed within 0.05 eV. The rest moved by a median of 24%, and three several-fold, mostly as the defect began in another form. At the full cutoff and with opposite finite differences, 12 hops' r²SCAN prefactors moved by 0.08 of a decade (root mean square; 20%), but the harmonic approximation itself wasn't tested. Converged again in cells eight times as large, in r²SCAN at the lower cutoff, 61 barriers moved by 0.10 eV (root mean square; 12% of their mean), and most where the defect rearranges the film widely. Nine more had saddles whose filled level lay over r²SCAN's conduction edge or within 0.3 eV of it, and at least four of those ionised. Even with their electrons kept at the defect, the nine fell by 25% on average (17% in HSE06 at those structures), and two by over 75%. At the same structures, 31 r²SCAN barriers differed in VASP by 0.05 eV (root mean square; 6%). Against the RPA at the same structures, 36 barriers of defects with H were on average 12% lower in r²SCAN, and 7 to 8% in HSE06 and DD-PBE0, while HISS's scattered by 12%. For 24 of bare vacancies, the root mean square difference was 5% in HSE06 and DD-PBE0, 10% in r²SCAN and 14% in HISS. ", "lab_check": "We found no measured barrier or rate that is known to be this defect's, so these values are unchecked. Models of films' anneals and transistors' drift that were built on like calculations have missed their tests against measurements.", "cell": {"atoms": "In24 Ga24 Zn24 O96", "side_Å": 13.47, "film's_density_g/cm³": 5.24}, "site": "cell 3, site 140 (Ga2Zn), an O that was chosen at random, apart from its cell's others", "charges": [{"charge": "+2", "start": {"vacant_O_site_in_the_perfect_film": {"its_metals_(and_how_many_O_each_has)": "Ga at 1.82 Å (4 O), Ga at 1.89 Å (4 O), Zn at 2.03 Å (4 O)", "Bader_charge_e": -1.3, "electron's_potential_energy_over_the_mean_at_O_eV": -0.06}}, "search": "8 relaxations at neighbouring places, 24 NEBs and 25 saddles", "hops": [{"hop": "the vacancy moves", "saddles_on_the_way": 2, "film's_change": {"furthest_move": "O by 2.25 Å", "move_over_0.5_Å": "6 O, 3 Zn, 2 In and 2 Ga", "bonds_broken": "1 In–O, 1 Ga–O and 2 Zn–O", "bonds_made": "1 In–O, 1 Ga–O and 2 Zn–O"}, "saddle": {"its_unstable_mode_moves_most": "O", "moving_O's_metals": "Ga at 1.76 Å (4 O), Zn at 1.85 Å (4 O)", "atoms_within_3.5_Å_of_the_moving_O_xyz": "O 0.00 0.00 0.00; Ga -0.91 -0.44 1.44; Zn 1.73 -0.61 -0.22; O 0.24 0.00 2.95; O 2.06 -1.85 1.46; O -1.05 -2.30 1.85; O -2.59 0.20 1.78; O 2.84 1.02 -1.02; Zn 0.83 2.00 2.40; O 2.23 -1.53 -1.88; Ga 0.63 -3.10 1.16", "imaginary_wavenumber_cm⁻¹": 47}, "end": {"metals_about_the_emptied_site": "InZn2"}, "end_over_the_start_eV": {"r²SCAN": -0.59, "HSE06": -0.66, "DD-PBE0": -0.75, "HISS": -0.89, "HSE06, relaxed": -0.66}, "barrier_eV": {"r²SCAN": 0.32, "HSE06": 0.36, "DD-PBE0": 0.39, "HISS": 0.43, "HSE06, relaxed": 0.35}, "barrier's_range_across_methods": {"eV": 0.11, "percent_of_their_mean": 29}, "repeats": [{"method": "Exact exchange with RPA correlation in our DFT code, on r²SCAN's orbitals, with a screening cutoff of 200 eV and at the same k-point and structures. The program warns of so coarse a mesh, but in one InGaZnO₄ cell a 2×2×2 one moved a level and two barriers by under 0.01 eV (about 1% of a barrier).", "barrier_eV": 0.38}], "zero-point_change_eV": -0.04, "other_saddles_that_slow_it": [{"over_r²SCAN's_highest_eV": {"r²SCAN": -0.13, "HSE06": -0.16, "DD-PBE0": -0.18, "HISS": -0.23}, "imaginary_wavenumber_cm⁻¹": 42, "zero-point_change_eV": 0.0, "prefactor_THz": {"100 °C": 3.0, "250 °C": 3.1, "400 °C": 3.2}}], "rates": {"100 °C": {"prefactor_THz": 31.0, "log10_of_the_rate_per_second": {"r²SCAN": 9.1, "HSE06": 8.6, "DD-PBE0": 8.2, "HISS": 7.7, "HSE06, relaxed": 8.8}, "range_in_decades": 1.4}, "250 °C": {"prefactor_THz": 29.0, "log10_of_the_rate_per_second": {"r²SCAN": 10.2, "HSE06": 9.9, "DD-PBE0": 9.6, "HISS": 9.3, "HSE06, relaxed": 10.0}, "range_in_decades": 0.9}, "400 °C": {"prefactor_THz": 28.0, "log10_of_the_rate_per_second": {"r²SCAN": 10.8, "HSE06": 10.5, "DD-PBE0": 10.4, "HISS": 10.2, "HSE06, relaxed": 10.6}, "range_in_decades": 0.6}}, "notes": ["Its rates count the other saddle given too, while the barrier and the prefactor beside them are those of r²SCAN's highest alone. A height over it is from single points at both saddles, as the search left them, with spin tested only at a narrow gap. Relaxed HSE06 takes HSE06's."]}, {"hop": "the vacancy moves", "saddles_on_the_way": 3, "at_the_highest": "a rearrangement on the way", "film's_change": {"furthest_move": "Zn by 1.60 Å", "move_over_0.5_Å": "3 Zn, 5 O, 2 Ga and 2 In", "bonds_broken": "1 In–O, 2 Ga–O and 2 Zn–O", "bonds_made": "1 In–O, 2 Ga–O and 5 Zn–O"}, "saddle": {"its_unstable_mode_moves_most": "Ga", "moving_O's_metals": "Ga at 1.85 Å (4 O), Ga at 1.85 Å (4 O)", "atoms_within_3.5_Å_of_the_moving_O_xyz": "O 0.00 0.00 0.00; Ga 1.73 0.19 -0.64; Ga -0.11 -1.21 1.40; Ga -1.67 1.97 -1.24; O 2.68 0.42 0.99; O -1.93 -1.37 1.84; O 0.77 -0.47 2.87; O 2.21 -1.19 -1.74; Ga 1.80 1.01 2.47; O -3.12 1.15 -0.54; O 0.50 2.31 2.40; O 2.66 1.54 -1.51; O 0.28 -2.99 1.76; In -3.36 -0.90 0.32", "imaginary_wavenumber_cm⁻¹": 61}, "end": {"metals_about_the_emptied_site": "InGa2"}, "end_over_the_start_eV": {"r²SCAN": -0.36, "HSE06": -0.33, "DD-PBE0": -0.39, "HISS": -0.43, "HSE06, relaxed": -0.3}, "barrier_eV": {"r²SCAN": 0.65, "HSE06": 0.68, "DD-PBE0": 0.67, "HISS": 0.69, "HSE06, relaxed": 0.7}, "barrier's_range_across_methods": {"eV": 0.05, "percent_of_their_mean": 7}, "zero-point_change_eV": -0.01, "rates": {"100 °C": {"prefactor_THz": 8.3, "log10_of_the_rate_per_second": {"r²SCAN": 4.1, "HSE06": 3.8, "DD-PBE0": 3.9, "HISS": 3.6, "HSE06, relaxed": 3.5}, "range_in_decades": 0.6}, "250 °C": {"prefactor_THz": 8.6, "log10_of_the_rate_per_second": {"r²SCAN": 6.7, "HSE06": 6.4, "DD-PBE0": 6.5, "HISS": 6.3, "HSE06, relaxed": 6.2}, "range_in_decades": 0.5}, "400 °C": {"prefactor_THz": 8.7, "log10_of_the_rate_per_second": {"r²SCAN": 8.1, "HSE06": 7.9, "DD-PBE0": 7.9, "HISS": 7.8, "HSE06, relaxed": 7.7}, "range_in_decades": 0.4}}}, {"hop": "the vacancy moves", "saddles_on_the_way": 6, "at_the_highest": "a rearrangement on the way", "film's_change": {"furthest_move": "O by 2.09 Å", "move_over_0.5_Å": "17 O, 7 Zn, 2 In and 2 Ga", "bonds_broken": "4 In–O, 2 Ga–O and 5 Zn–O", "bonds_made": "3 In–O, 2 Ga–O and 5 Zn–O"}, "saddle": {"its_unstable_mode_moves_most": "O", "moving_O's_metals": "Zn at 1.89 Å (3 O), Zn at 2.01 Å (4 O), In at 2.17 Å (4 O)", "atoms_within_3.5_Å_of_the_moving_O_xyz": "O 0.00 0.00 0.00; Zn 0.95 -1.51 -0.60; Zn -0.01 0.94 1.77; In 1.00 1.67 -0.98; Ga -1.81 -1.43 1.13; O -0.58 -1.03 2.47; O 2.37 0.27 -1.82; O -1.42 2.20 1.68; O 1.32 -2.78 0.83; O -3.09 -0.26 0.80; O 1.53 2.89 0.56; O 1.04 -2.22 -2.35", "imaginary_wavenumber_cm⁻¹": 83}, "end": {"metals_about_the_emptied_site": "In2Ga"}, "end_over_the_start_eV": {"r²SCAN": -0.45, "HSE06": -0.54, "DD-PBE0": -0.64, "HISS": -0.77}, "barrier_eV": {"r²SCAN": 1.17, "HSE06": 1.32, "DD-PBE0": 1.28, "HISS": 1.25, "HSE06, relaxed": 1.32}, "barrier's_range_across_methods": {"eV": 0.16, "percent_of_their_mean": 12}, "zero-point_change_eV": 0.0, "rates": {"100 °C": {"prefactor_THz": 4.8, "log10_of_the_rate_per_second": {"r²SCAN": -3.1, "HSE06": -5.2, "DD-PBE0": -4.6, "HISS": -4.2, "HSE06, relaxed": -5.1}, "range_in_decades": 2.1}, "250 °C": {"prefactor_THz": 5.3, "log10_of_the_rate_per_second": {"r²SCAN": 1.5, "HSE06": 0.0, "DD-PBE0": 0.4, "HISS": 0.7, "HSE06, relaxed": 0.0}, "range_in_decades": 1.5}, "400 °C": {"prefactor_THz": 5.5, "log10_of_the_rate_per_second": {"r²SCAN": 4.0, "HSE06": 2.8, "DD-PBE0": 3.2, "HISS": 3.4, "HSE06, relaxed": 2.9}, "range_in_decades": 1.2}}, "notes": ["At the end, relaxing in HSE06 led to another structure, with a move of 0.7 Å, so that has no value."]}]}, {"charge": "0", "start": {"vacant_O_site_in_the_perfect_film": {"its_metals_(and_how_many_O_each_has)": "Ga at 1.82 Å (4 O), Ga at 1.89 Å (4 O), Zn at 2.03 Å (4 O)", "Bader_charge_e": -1.3, "electron's_potential_energy_over_the_mean_at_O_eV": -0.06}, "trapped_electrons": {"of_the_highest_filled_level": "Ga with 3 O has 26% (and gains 0.83 e), Zn with 3 O has 18% (and gains 0.33 e)", "closest_of_those_metals": "Ga–Zn at 2.41 Å, against 3.25 in the perfect film"}}, "search": "9 relaxations at neighbouring places, 18 NEBs and 21 saddles", "ionising": "It can give electrons to the conduction band. In r²SCAN the lowest such way found has its top 0.78 eV over the start. That is only an upper bound, and has no rate, since the band lies well over its true edge at this k-point. That way is lower than any hop that was found at this charge, so in r²SCAN it would probably ionise first.", "hops": [{"hop": "the vacancy moves", "saddles_on_the_way": 4, "film's_change": {"furthest_move": "O by 2.59 Å", "move_over_0.5_Å": "18 O, 4 Ga, 5 In and 4 Zn", "bonds_broken": "5 In–O, 2 Ga–O and 2 Zn–O", "bonds_made": "3 In–O, 4 Ga–O and 1 Zn–O"}, "saddle": {"its_unstable_mode_moves_most": "O", "moving_O's_metals": "Zn at 1.83 Å (3 O), Zn at 1.87 Å (3 O), In at 2.62 Å (4 O)", "atoms_within_3.5_Å_of_the_moving_O_xyz": "O 0.00 0.00 0.00; Zn 0.97 0.53 1.45; Zn 0.39 -1.68 -0.74; In 1.93 0.67 -1.64; O 1.06 -2.98 0.57; O 1.74 -0.86 2.61; Ga -1.62 0.05 2.88; O 1.63 2.18 1.95; O -0.28 -2.67 -2.23", "imaginary_wavenumber_cm⁻¹": 216}, "end": {"trapped_electrons": "weren't traced to particular atoms", "metals_about_the_emptied_site": "InZn2"}, "end_over_the_start_eV": {"r²SCAN": -0.22, "HSE06": -0.55, "DD-PBE0": -0.65, "HISS": -0.74, "HSE06, relaxed": -0.55}, "barrier_eV": {"r²SCAN": 2.06, "HSE06": 1.93, "DD-PBE0": 1.95, "HISS": 1.96, "HSE06, relaxed": 1.83}, "barrier's_range_across_methods": {"eV": 0.23, "percent_of_their_mean": 12}, "repeats": [{"method": "Exact exchange with RPA correlation in our DFT code, on r²SCAN's orbitals, with a screening cutoff of 200 eV and at the same k-point and structures. The program warns of so coarse a mesh, but in one InGaZnO₄ cell a 2×2×2 one moved a level and two barriers by under 0.01 eV (about 1% of a barrier).", "barrier_eV": 2.02}], "zero-point_change_eV": 0.07, "rates": {"100 °C": {"prefactor_THz": 46.0, "log10_of_the_rate_per_second": {"HSE06": -12.4, "DD-PBE0": -12.7, "HISS": -12.8, "HSE06, relaxed": -11.0}, "range_in_decades": 1.7}, "250 °C": {"prefactor_THz": 78.0, "log10_of_the_rate_per_second": {"HSE06": -4.7, "DD-PBE0": -4.9, "HISS": -5.0, "HSE06, relaxed": -3.7}, "range_in_decades": 1.2}, "400 °C": {"prefactor_THz": 99.0, "log10_of_the_rate_per_second": {"HSE06": -0.5, "DD-PBE0": -0.6, "HISS": -0.7, "HSE06, relaxed": 0.3}, "range_in_decades": 1.0}}, "notes": ["At the saddle, in r²SCAN, the highest filled level lies over the conduction edge or within 0.3 eV of it, so in a larger cell the band may take its electrons."]}]}], "note_on_the_runs": "A run of rough relaxations has up to four, with the time of all and the steps of the longest.", "run_times": ["rough r²SCAN relaxations of a search, in our DFT code, 5 runs (167 atoms): 54 to 540 s each on 8 vCPUs (AMD EPYC).", "rough r²SCAN bands, with their saddles and descents, in our DFT code, 42 runs (167 atoms): 147 to 2,259 s each on 8 vCPUs (AMD EPYC, Intel Xeon).", "r²SCAN saddle search and single point, in our DFT code, 5 runs (167 atoms): 374 to 879 s each on 8 vCPUs (AMD EPYC).", "single points in HSE06, DD-PBE0, HISS, with the search for lower states, in our DFT code, 8 runs (167 atoms): 38 to 145 s each on one H200.", "HSE06 saddle search and single point, in our DFT code, 4 runs (167 atoms): 29 to 51 s each on one H200.", "r²SCAN relaxation and single point, in our DFT code, 4 runs (167 atoms): 245 to 414 s each on 8 vCPUs (AMD EPYC).", "HSE06 relaxation and single point, in our DFT code, 4 runs (167 atoms): 21 to 29 s each on one H200.", "the whole cell's rough r²SCAN force constants, by finite differences, in our DFT code, 6 runs (167 atoms): 162 to 205 s each on one H200.", "single point with r²SCAN, then the RPA, in our DFT code, 3 runs (167 atoms): 106 to 114 s each on one H200.", "single point with r²SCAN, then the RPA, in our DFT code (167 atoms): 348 s on one H100.", "the whole cell's rough r²SCAN force constants, by finite differences, in our DFT code (167 atoms): 186 s on one H100.", "single points in r²SCAN, HSE06, DD-PBE0, HISS, with the search for lower states, in our DFT code, 2 runs (167 atoms): 63 to 65 s each on one H100."]}